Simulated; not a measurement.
{"formula": "LaCu3Zn2", "space_group": "Cmmm", "property": "plasma frequency and Fermi velocity", "method": {"name": "r²SCAN", "program": "The DFT code and BoltzTraP2 26.3.1", "known_error": "In our tests on 28 metals, its plasma frequencies missed the measured ones by 13% in the median and were mostly too high, most of all in the magnets Fe and FeSn, at 1.7 and 2.6 times the measured."}, "notes": ["BoltzTraP2 interpolated the bands from 347 irreducible k-points. The sums over the Fermi surface are at 300 K, without spin–orbit coupling. The plasma frequency is Drude's, unscreened. All electrons are taken to have one mean free path λ, which isn't calculated. Correlations that make electrons heavier are left out."], "caution": "The crystal's structure or ground state is in some doubt; see the notes after the results.", "values": {"plasma_frequency_eV": 4.74, "rms_fermi_velocity_1e5_m_per_s": 5.26, "resistivity_times_mean_free_path_1e-16_ohm_m2": 12.2, "lowest_plasma_frequency_eV": 4.18, "highest_plasma_frequency_eV": 5.63, "resistivity_times_mean_free_path_along_best_axis_1e-16_ohm_m2": 9.16, "resistivity_times_mean_free_path_along_worst_axis_1e-16_ohm_m2": 15.1}, "structure": {"cell": {"a": 5.262, "b": 9.01, "c": 4.162}, "sites": [["La", "2a", 0, 0, 0], ["Cu", "2c", 0.5, 0, 0.5], ["Cu", "4i", 0, 0.3381, 0], ["Zn", "4f", 0.25, 0.25, 0.5]], "relaxed_in": "r²SCAN", "starting_structure": "a guess, made by putting other elements into another crystal's structure, and relaxing or resizing it with learned potentials"}, "ground_state": {"method": "r²SCAN", "program": "dft", "energy_above_hull_meV_per_atom": 0, "magnetic_order": "none"}, "notes_on_the_results": {"notes": ["The plasma frequency is 5.63 eV along c, 4.28 along a and 4.18 along b, with a root mean square of 4.74. On their own k-mesh, these sums have 0.51 states per eV and atom at the Fermi level.", "The resistivity times λ is 9.16 × 10⁻¹⁶ Ω m² along c, 14.2 along a and 15.1 along b, with a harmonic mean of 12.2.", "The remaining notes are on the crystal's structure and ground state.", "Learned potentials relaxed some other structures of this formula and put them higher, and DFT didn't calculate them, so one may still be lower."]}, "run_times": {"this_property": ["r²SCAN single point with band energies (6 atoms, 504 k-points, bands at 135 k-points): 18 s on 4 vCPUs (AMD EPYC).", "r²SCAN single point with band energies, 2 runs (6 atoms, 504 k-points): 8 s (bands at 347 k-points) and 10 s (bands at 320 k-points) on 16 vCPUs.", "BoltzTraP2, band interpolation and Boltzmann transport, 2 runs (6 atoms, 4 bands): 7 s (135 irreducible k-points) and 7 s (347 irreducible k-points) on 4 vCPUs (AMD EPYC).", "Together these used 6.9 vCPU-minutes."]}}